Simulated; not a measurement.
{"series": "Adsorption of the compounds MMe3 on fluorinated hexagonal La₂O₃(0001), with 15.0 F per nm²", "what_changes": "the central atom M", "about": "These values are gathered from the members' own records, and the series may have further members that aren't given here. A pair of members is compared in the methods that have both. The methods disagree on it if two put it in opposite orders, each by more than any stated margin, and it's otherwise too close to tell if one is within that margin. Signs are counted likewise. A percentage is null where the mean size is within the margin. Agreement between methods doesn't show that they're right.", "quantities": [{"quantity": "adsorption energy, in eV", "methods_and_checks": ["Plane-wave PAW DFT, with one adsorbate in a periodic slab's cell. A learned potential proposed the poses, r²SCAN+rVV10 relaxed the best, and the other functionals took its lowest structure, which they relaxed again on metals and left as it was elsewhere, so another form may be lower in them. Each value is for the lowest structure found in which the adsorbate stays whole, counted from the clean slab and the free adsorbate, and is negative for binding. A member that reacted in every start, or in effect in its lowest structure, is missing. Reactions weren't searched for and no barrier was calculated, so a member with no remark on a lower product may be only metastable too. Members can also differ in their cell, as each one's coverage shows, and unlike surfaces in their slab's thickness and in how fully they're ended."], "members": [{"member": "AlMe3", "note": "0.8 per nm²; C bonded to the surface's La at 2.88 Å; counted from a metastable form of the clean slab; counted from the monomer, though its vapour can be largely dimers; its class is unchecked against measurements", "r²SCAN+rVV10": -1.46, "rev-vdW-DF2": -1.14, "RPBE-D3": -0.99, "HSE06-D3": -1.51, "ωB97M-V": -1.43}, {"member": "GaMe3", "note": "0.8 per nm²; C bonded to the surface's La at 2.99 Å; counted from a metastable form of the clean slab; its class is unchecked against measurements", "r²SCAN+rVV10": -1.03, "rev-vdW-DF2": -0.75, "RPBE-D3": -0.65, "HSE06-D3": -1.07, "ωB97M-V": -1.01}, {"member": "InMe3", "note": "0.8 per nm²; In bonded to the surface's F at 2.27 Å; counted from another form of the clean slab, 0.22 eV below its first in r²SCAN+rVV10; counted from a metastable form of the clean slab; its class is unchecked against measurements", "r²SCAN+rVV10": -1.1, "rev-vdW-DF2": -0.82, "RPBE-D3": -0.68, "HSE06-D3": -1.13, "ωB97M-V": -1.1}], "agreement": {"margin": 0.05, "all methods": {"on_each_member's_sign": {"agree": 3, "disagree": 0}, "on_each_pair's_order": {"agree": 2, "disagree": 0, "too_close_to_tell": 1}}, "rev-vdW-DF2 against r²SCAN+rVV10": {"on_each_member's_sign": {"agree": 3, "disagree": 0}, "on_each_pair's_order": {"agree": 3, "disagree": 0}, "mean_difference": 0.293, "mean_absolute_difference_as_percent_of_the_mean_size": 24.5, "mean_absolute_difference_in_changes_between_members_as_percent_of_their_mean_size": 9.3}, "RPBE-D3 against r²SCAN+rVV10": {"on_each_member's_sign": {"agree": 3, "disagree": 0}, "on_each_pair's_order": {"agree": 2, "disagree": 0, "too_close_to_tell": 1}, "mean_difference": 0.423, "mean_absolute_difference_as_percent_of_the_mean_size": 35.4, "mean_absolute_difference_in_changes_between_members_as_percent_of_their_mean_size": 20.9}, "HSE06-D3 against r²SCAN+rVV10": {"on_each_member's_sign": {"agree": 3, "disagree": 0}, "on_each_pair's_order": {"agree": 3, "disagree": 0}, "mean_difference": -0.04, "mean_absolute_difference_as_percent_of_the_mean_size": 3.3, "mean_absolute_difference_in_changes_between_members_as_percent_of_their_mean_size": 4.7}, "ωB97M-V against r²SCAN+rVV10": {"on_each_member's_sign": {"agree": 3, "disagree": 0}, "on_each_pair's_order": {"agree": 3, "disagree": 0}, "mean_difference": 0.0167, "mean_absolute_difference_as_percent_of_the_mean_size": 1.4, "mean_absolute_difference_in_changes_between_members_as_percent_of_their_mean_size": 7.0}}}]}